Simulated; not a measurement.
{"series": "Adsorption of ZrCp(NMe2)3 on bixbyite Y₂O₃(111)", "what_changes": "how the surface is ended", "about": "These values are gathered from the members' own records, and the series may have further members that aren't given here. A pair of members is compared in the methods that have both. The methods disagree on it if two put it in opposite orders, each by more than any stated margin, and it's otherwise too close to tell if one is within that margin. Signs are counted likewise. A percentage is null where the mean size is within the margin. Agreement between methods doesn't show that they're right.", "quantities": [{"quantity": "adsorption energy, in eV", "methods_and_checks": ["Plane-wave PAW DFT, with one adsorbate in a periodic slab's cell. A learned potential proposed the poses, r²SCAN+rVV10 relaxed the best, and the other functionals took its lowest structure, which they relaxed again on metals and left as it was elsewhere, so another form may be lower in them. Each value is for the lowest structure found in which the adsorbate stays whole, counted from the clean slab and the free adsorbate, and is negative for binding. A member that reacted in every start, or in effect in its lowest structure, is missing. Reactions weren't searched for and no barrier was calculated, so a member with no remark on a lower product may be only metastable too. Members can also differ in their cell, as each one's coverage shows, and unlike surfaces in their slab's thickness and in how fully they're ended."], "members": [{"member": "bare bixbyite Y₂O₃(111)", "note": "0.5 per nm²; Zr bonded to the surface's O at 2.05 Å; its class is unchecked against measurements", "r²SCAN+rVV10": -2.93, "rev-vdW-DF2": -2.41, "RPBE-D3": -2.42, "HSE06-D3": -3.23, "ωB97M-V": -3.19}, {"member": "fluorinated bixbyite Y₂O₃(111), with 3.1 bridging F per nm²", "note": "0.5 per nm²; Zr bonded to the surface's O at 2.17 Å; its class is unchecked against measurements", "r²SCAN+rVV10": -2.14, "rev-vdW-DF2": -1.59, "RPBE-D3": -1.56, "HSE06-D3": -2.36, "ωB97M-V": -2.26}, {"member": "hydroxylated bixbyite Y₂O₃(111), with 3.1 bridging OH per nm²", "note": "0.5 per nm²; Zr bonded to the surface's O at 2.13 Å; its class is unchecked against measurements", "r²SCAN+rVV10": -1.94, "rev-vdW-DF2": -1.41, "RPBE-D3": -1.38, "HSE06-D3": -2.14, "ωB97M-V": -2.04}], "agreement": {"margin": 0.05, "all methods": {"on_each_member's_sign": {"agree": 3, "disagree": 0}, "on_each_pair's_order": {"agree": 3, "disagree": 0}}, "rev-vdW-DF2 against r²SCAN+rVV10": {"on_each_member's_sign": {"agree": 3, "disagree": 0}, "on_each_pair's_order": {"agree": 3, "disagree": 0}, "mean_difference": 0.533, "mean_absolute_difference_as_percent_of_the_mean_size": 22.8, "mean_absolute_difference_in_changes_between_members_as_percent_of_their_mean_size": 3.0}, "RPBE-D3 against r²SCAN+rVV10": {"on_each_member's_sign": {"agree": 3, "disagree": 0}, "on_each_pair's_order": {"agree": 3, "disagree": 0}, "mean_difference": 0.55, "mean_absolute_difference_as_percent_of_the_mean_size": 23.5, "mean_absolute_difference_in_changes_between_members_as_percent_of_their_mean_size": 7.1}, "HSE06-D3 against r²SCAN+rVV10": {"on_each_member's_sign": {"agree": 3, "disagree": 0}, "on_each_pair's_order": {"agree": 3, "disagree": 0}, "mean_difference": -0.24, "mean_absolute_difference_as_percent_of_the_mean_size": 10.3, "mean_absolute_difference_in_changes_between_members_as_percent_of_their_mean_size": 10.1}, "ωB97M-V against r²SCAN+rVV10": {"on_each_member's_sign": {"agree": 3, "disagree": 0}, "on_each_pair's_order": {"agree": 3, "disagree": 0}, "mean_difference": -0.16, "mean_absolute_difference_as_percent_of_the_mean_size": 6.8, "mean_absolute_difference_in_changes_between_members_as_percent_of_their_mean_size": 16.2}}}]}